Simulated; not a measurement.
{"property": "binding of a point defect to a dislocation", "host": "W", "host_structure": "bcc", "dislocation": "1/2⟨111⟩ 71° mixed dislocation", "burgers_vector": "1/2⟨111⟩, 2.73 Å long", "line": "⟨111⟩", "glide_plane": "{110}", "defect": "Sn in place of W", "series": ["Substitutes for W, and its vacancy, at the 1/2⟨111⟩ 71° mixed dislocation in W, by defect", "Sn in place of W at the dislocations of W, by dislocation", "Substitutional Sn at the 1/2⟨111⟩ 71° mixed dislocation in bcc elements, by host"], "definition": "The defect's energy in the perfect crystal less that at its best place found at the core, each over the same cell without it, so that a positive value means attraction. The defect is defined by the atoms added and removed, and may take any shape.", "cell": "A periodic cell of 609 atoms, 8.2 Å long along the line, has two straight dislocations of opposite sign. Each lies 22 Å from the nearest other, and the cell was strained to cancel its mean normal stresses across the line, which leaves shear stresses of up to 0.9 GPa. One dislocation takes the defect.", "method": "Plane-wave PAW DFT in our DFT code, at 0 K, with no vibrations or spin–orbit coupling. Every run has a cutoff of 330 eV (the middle of its fade, and below the program's default for many elements), with our DFT code's larger frozen core for W, and Gaussian smearing of 0.25 eV. PBEsol relaxed the structures, at its own lattice. The values in r²SCAN and RPBE are single points on those, scaled to each one's own volume. Each supercell's energy follows our DFT code's search for lower electronic states, magnetic ones included. The reference is a perfect supercell of 216 atoms with the same length along the line. Forces are under 0.02 eV/Å, with the atoms over 11 Å across the line from the defect held, on a 1×1×2 k-mesh that is shifted by a quarter step. Half-shifted meshes of 2×2×8 and 3×3×8 in the two cells, run from the same moments with no new search, change PBEsol's binding by -0.06 eV, which is added to each method's value. They also decide between places within 0.08 eV.", "search": "At the core the learned potential PET-MAD made 31 relaxations, from unlike sites and from random leaps. DFT relaxed 4 structures: the lowest of those and some sites picked for their strain or bonding. The perfect crystal was searched likewise, with 1 in DFT.", "known_errors": "This kind of calculation narrowly missed its check against measurements. r²SCAN gave 9 of 13 bindings within a factor of 1.5 (median error 18%), while H in Al, N in Fe, O in Ta and Ag in Al were 36 to 70% too weak. Differences between like cases had 13 of 16 signs right, but a median error of 53%, where 50% was allowed. That covers only the hosts Al, Fe, Ni, Cu, Ag, Ta and W. In a test with embedded-atom potentials, this cell bound a vacancy 9% more strongly in W and 9% more strongly in Fe than a cell over twice as wide. In 5 DFT repeats, a line at least half as long again changed the binding by 0.015 eV (3%) on average. In 11 random cases, a search twice as wide and from another seed changed none by over 0.03 eV (3%). On nine bindings in Al, Cu, Mo and W, eight of them in smaller cells, r²SCAN in VASP differed by 0.012 eV (2%) on average, and by at most 0.035 eV (9%). On 27 in Al, Nb and Ta it differed by 0.029 eV (4%) on average, and most for Fe, whose moments differed too: by 0.12 eV (14%) in Ta, and by 0.23 eV in Nb, where our DFT code found no binding. In 58 tests of r²SCAN, PBEsol and RPBE on small cells, these settings gave forces within 0.5% of those at 600 eV with the default cores.", "binding_energy_eV": {"PBEsol": 1.28, "r²SCAN": 1.31, "RPBE": 1.29}, "agreement": "All find attraction. They span 0.03 eV, or 2% of their mean size.", "by_place": {"about": "PBEsol's binding at each unlike place that it relaxed, on the relaxations' mesh, plus the finer meshes' change of the best place's binding. So the other rows can be 0.1 eV off.", "columns": ["x from the core's middle (Å)", "y", "the clean site's volume (% over the crystal's)", "nearest atoms", "binding (eV)"], "rows": [[-1.3, 1.9, 13.0, "11 W at 2.75–3.31 Å", 1.28], [1.2, -0.4, -2.9, "12 W at 2.57–3.21 Å", 0.29], [-16.2, 0.2, -0.1, "14 W at 2.78–3.15 Å", 0.02, "between the dislocations"], [0.0, -2.7, -5.1, "14 W at 2.68–3.11 Å", -0.27]]}, "structures_in_PBEsol": {"about": "Of the main states. Atoms are given in Å from the guest, with z along the line, and at the core y normal to {110}. The crystal's nearest neighbours are 2.73 Å apart. A Löwdin charge depends on its basis, and suits only a comparison of the two places.", "clean_core": {"atoms_unlike_the_crystal's_by_common_neighbour_analysis_in_2.73_ang_of_line": {"other": 4}}, "at_the_core": {"ang_from_the_core's_middle": 2.3, "side": "away from the extra half-plane (stretched)", "clean_site's_Voronoi_volume_percent_over_the_crystal's": 13.0, "nearest_atoms": "11 W at 2.75–3.31 Å", "ang_off_its_site": 0.28, "host_atoms_that_moved_over_0.3_bonds": 0, "Lowdin_charge_e": -0.33, "moment_added_to_the_cell_muB": 0.0, "atoms": ["Sn 0.00 0.00 0.00", "W 0.14 -2.43 -1.28", "W 1.48 2.16 -0.83", "W -0.28 0.00 2.76", "W 0.15 -2.40 1.46", "W -1.48 2.21 0.93", "W -0.28 -0.06 -2.81", "W -1.44 2.15 -1.81", "W 1.39 2.08 1.94", "W -3.07 0.07 -1.04", "W -2.24 -2.27 0.62", "W 3.09 -0.01 1.18", "W 3.07 -0.01 -1.56", "W 2.49 -2.39 -0.39", "W -3.05 0.08 1.69", "W -2.24 -2.27 -2.12"]}, "in_the_perfect_crystal": {"nearest_atoms": "14 W at 2.79–3.15 Å", "ang_off_its_site": 0.0, "host_atoms_that_moved_over_0.3_bonds": 0, "Lowdin_charge_e": -0.28, "moment_added_to_the_cell_muB": 0.0, "atoms": ["Sn 0.00 0.00 0.00", "W 0.00 0.00 -2.79", "W 0.00 0.00 2.79", "W -2.63 0.00 -0.93", "W 2.63 0.00 0.93", "W 1.32 -2.28 -0.93", "W -1.32 -2.28 0.93", "W 1.32 2.28 -0.93", "W -1.32 2.28 0.93", "W -1.28 2.23 -1.82", "W 2.57 0.00 -1.82", "W -1.29 -2.22 -1.82", "W 1.28 -2.23 1.82", "W -2.57 0.00 1.82", "W 1.29 2.23 1.82"]}}, "run_times": ["PBEsol relaxation of the host alone in the dipole's cell, with a search for lower electronic states, in our DFT code (609 atoms): 134 s on one H200.", "a search of a defect's sites and shapes, with the learned potential PET-MAD, 2 runs (216 to 609 atoms): 70 to 131 s each on 16 vCPUs (AMD EPYC).", "PBEsol relaxation of the defect in the dipole's cell, with a search for lower electronic states, in our DFT code, 4 runs (609 atoms): 119 to 126 s each on one H100.", "PBEsol single point of the host alone in the dipole's cell, on a finer mesh, in our DFT code (609 atoms): 82 s on one H100.", "PBEsol single point of the defect in the dipole's cell, on a finer mesh, in our DFT code (609 atoms): 89 s on one H100.", "r²SCAN single point of the defect in the dipole's cell, with a search for lower electronic states, in our DFT code (609 atoms): 184 s on one H100.", "r²SCAN single point of the host alone in the dipole's cell, with a search for lower electronic states, in our DFT code (609 atoms): 190 s on one H200.", "RPBE single point of the defect in the dipole's cell, with a search for lower electronic states, in our DFT code (609 atoms): 104 s on one H100.", "RPBE single point of the host alone in the dipole's cell, with a search for lower electronic states, in our DFT code (609 atoms): 99 s on one H100.", "PBEsol relaxation of the host alone in the perfect supercell, with a search for lower electronic states, in our DFT code (216 atoms): 1,036 s on 8 vCPUs (AMD EPYC).", "PBEsol relaxation of the defect in the perfect supercell, with a search for lower electronic states, in our DFT code (216 atoms): 1,258 s on 8 vCPUs (AMD EPYC).", "PBEsol single point of the host alone in the perfect supercell, on a finer mesh, in our DFT code (216 atoms): 25 s on one H200.", "PBEsol single point of the defect in the perfect supercell, on a finer mesh, in our DFT code (216 atoms): 24 s on one H100.", "r²SCAN single point of the defect in the perfect supercell, with a search for lower electronic states, in our DFT code (216 atoms): 2,117 s on 8 vCPUs (AMD EPYC).", "r²SCAN single point of the host alone in the perfect supercell, with a search for lower electronic states, in our DFT code (216 atoms): 1,299 s on 8 vCPUs (AMD EPYC).", "RPBE single point of the defect in the perfect supercell, with a search for lower electronic states, in our DFT code (216 atoms): 1,296 s on 8 vCPUs (AMD EPYC).", "RPBE single point of the host alone in the perfect supercell, with a search for lower electronic states, in our DFT code (216 atoms): 767 s on 8 vCPUs (AMD EPYC)."]}